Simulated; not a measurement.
{"reaction": "WO2Cl2 + Si2H6 → WO2(SiH3)Cl + SiH3Cl", "what": "Silylation in the gas: Cl on W changes places with SiH3 on the Si of Si2H6.", "about": "One reaction of two uncharged molecules in the gas. The first is a precursor for atomic layer or chemical vapour deposition, a fragment of one or the product of its earlier exchanges, and the other a co-reactant, etchant, by-product or radical that it may meet. Such reactions run where doses overlap, and are only analogues of those on a surface. The reaction was listed by rule, so the same pair may react faster in another way, and its molecules may never have been made. Each is taken as a monomer, though some, such as BH3 and many of Al's, dimerise. Formulas show which atoms are joined, and no multiple bonds.", "method": {"program": "PySCF 2.15.1, in Gaussian basis sets with density fitting. Elements beyond Kr have scalar-relativistic core potentials, and lighter ones no relativity.", "search": "The learned potential OrbMol-v2 searched each molecule's shapes, conformers and spins. It sought the path from random guesses with the bonds half made, and by drawing the free molecules together, and followed each saddle down on both sides. Isomers of one complex are taken to interconvert freely.", "structures": "The lowest few forms of each molecule and the lowest path's saddles were relaxed in ωB97X-D3(BJ), in def2-TZVP with def2-SVP on C and H. So were that path's intermediates, and the reactants' complex and the deepest one where the potential binds them by over 34 kJ/mol, in one whole spin. That functional also gave the harmonic vibrations (by finite differences), the dipoles, the Mayer bond orders and the Hirshfeld charges, whose free atoms are spherical, spin-restricted Hartree–Fock ones.", "energies": "Single points on those structures in def2-TZVPD, with no counterpoise correction. ωB97M-V is the main method, and each molecule has the spin that is lowest in it. Open shells are unrestricted, and so is a singlet saddle, pair's complex or molecule with a partly filled d shell, where ωB97X-D3(BJ) finds that lower. Those states were tested for stability only in that functional, from which the others start. The d⁰ molecules of Cr, Ru and Os were tested too, unless a doubt says otherwise, but are taken as open shells only where all four functionals prefer that by 8 kJ/mol or more, since exact exchange favours it. Other singlet molecules are restricted and untested. r²SCAN has no exact exchange, and usually puts barriers too low. Spin–orbit coupling is left out, but for the levels of free O, OH and halogen atoms, which are from separate first-order PBE0 runs in our DFT code.", "CCSD(T)": "On restricted Hartree–Fock orbitals with a frozen core, in def2-TZVPP, plus MP2's change on going to def2-QZVPP. It isn't extrapolated to a complete basis. Transition metals' outer s and p shells, and the d shells of Ga to Br and In to I, are correlated in these valence bases with no counterpoise correction, which overbinds their saddles and complexes (by up to 26 kJ/mol, or 39%, in a few tests in MP2).", "thermal_terms": "Ideal gases at 1 bar, of rigid rotors with unscaled harmonic vibrations, each in one conformer. The entropy of modes under about 100 cm⁻¹ is damped by Grimme's formula. All the methods share these terms."}, "known_errors": ["Against measurements on small molecules, ωB97M-V missed three of our five marks. Its reaction enthalpies are off by 7 kJ/mol on average (8%) in 27 cases with no transition metal, which passed, and by 20 (24%) in 14 with one, which missed. Its 16 rates of abstraction are off threefold on average, which passed. Its 12 other rates are off twentyfold, and their changes between like cases by 106%, which missed. The worst are its only two of transition metals: Ti(NMe2)4 with NH3 is ten million times too slow, for no known reason, and Fe(CO)4 with H2, which changes spin, 20,000 times too fast. Its 20 activation energies are off by 7 kJ/mol (42%), which missed. In that order CCSD(T), which lacks that Ti case, is off by 6%, 16%, elevenfold, eightfold and 21%. Four more cases have no calculated rate. Nearly all the rates are of silanes and germanes, and none is of Mo, W, Ru, Rh or Ir, nor of an exchange between centres, a silylation, an addition to an oxo or a transfer of O.", "In 47 random cases with a rate, most of them small, a separate search from other random starts gave one over ten times higher in 1 (2%), by 300,000 times, and over ten times lower in 2.", "DFT refines only the potential's lowest saddle for a stage, unless that fails. "], "molecules": {"WO2Cl2": {"spin": "singlet", "reacting_bonds": ["W–Cl 2.25 Å, order 1.09"], "charges_e": ["W +0.78"], "dipole_D": 1.84, "symmetry_number": 2}, "Si2H6": {"spin": "singlet", "reacting_bonds": ["Si–Si 2.33 Å, order 0.95"], "charges_e": ["Si +0.20"], "dipole_D": 0.0, "symmetry_number": 6}, "WO2(SiH3)Cl": {"spin": "singlet", "reacting_bonds": ["W–Si 2.56 Å, order 0.95"], "charges_e": ["W +0.68"], "dipole_D": 2.25, "symmetry_number": 1}, "SiH3Cl": {"spin": "singlet", "reacting_bonds": ["Si–Cl 2.05 Å, order 1.13"], "charges_e": ["Si +0.34"], "dipole_D": 1.34, "symmetry_number": 3}}, "reaction_enthalpy_at_298_K_kJ_mol": {"ωB97M-V": 20.2, "PW6B95-D3(BJ)": 28.0, "PBE0-D3(BJ)": 31.9, "r²SCAN-D4": 38.9, "CCSD(T)": 25.2, "range": "18.7 kJ/mol, 65% of their mean size", "signs": "agree"}, "of_which_zero_point_kJ_mol": 1.3, "reaction_entropy_at_298_K_J_mol_K": 13.6, "ωB97M-V_reaction_free_energy_at_1_bar_kJ_mol": {"100 °C": 15.4, "200 °C": 14.5, "300 °C": 13.7, "400 °C": 13.0}, "paths": [{"whole_spin": "singlet", "tries": 192, "path": "The lowest found, which DFT didn't confirm whole, so it has no rate. A lower one may exist.", "stages": [{"saddle_between": "an intermediate that of the reacting bonds has only the old W–Cl and the new W–Si and the products' complex, by descents in DFT", "imaginary_mode_cm-1": "269i", "enthalpy_over_the_free_reactants_at_298_K_kJ_mol": {"ωB97M-V": 128.5, "PBE0-D3(BJ)": 130.3, "r²SCAN-D4": 143.0, "CCSD(T)": 138.8, "range": "14.5 kJ/mol, 11% of their mean size", "signs": "agree"}, "of_which_zero_point_kJ_mol": 7.4, "entropy_at_298_K_J_mol_K": -164.6, "parting": ["W–Cl 2.53 Å, order 0.52", "Si–Si 2.87 Å, order 0.24"], "forming": ["W–Si 2.54 Å, order 0.83", "Si–Cl 2.50 Å, order 0.50"], "charge_on_the_first_reactants_atoms_e": -0.29, "structure_Å": "W 0.00 0.00 0.00; Cl -2.39 -0.60 -0.58; Cl -0.79 2.13 -0.43; O 0.96 -0.59 -1.27; O 1.00 0.21 1.37; Si -1.59 -2.76 -1.56; H -1.16 -1.84 -2.62; H -0.61 -3.88 -1.60; H -2.96 -3.28 -1.65; Si -0.55 -2.24 1.07; H 0.48 -3.27 1.32; H -1.52 -3.03 0.13; H -1.49 -2.12 2.21"}]}], "doubts": ["Some of these results are doubtful; see the notes after them."], "notes_on_the_results": {"doubts": ["The singlet saddle didn't converge in PW6B95-D3(BJ).", "On the potential the singlet saddle's descent towards the reactants stops in a strained form, about 81 kJ/mol over them. The way between the two wasn't sought, so the barrier may be higher.", "In DFT the singlet path stops at an intermediate, and the rest of the way wasn't followed, so a higher saddle may have been missed."]}, "run_times": ["search over shapes, conformers and spins, with the learned potential OrbMol-v2, 4 runs (5 to 8 atoms): 12 to 26 s each on 4 vCPUs (AMD EPYC, Intel Xeon).", "ωB97X-D3(BJ) relaxations and vibrations, and single points in four functionals, in PySCF, 2 runs (5 to 8 atoms): 180 to 397 s each on 8 vCPUs (AMD EPYC).", "ωB97X-D3(BJ) relaxations and vibrations, and single points in four functionals, in PySCF, 2 runs (5 to 8 atoms): 37 to 60 s each on 4 vCPUs (AMD EPYC).", "search for a reaction's path, with the learned potential OrbMol-v2, 2 runs (13 atoms): 258 to 527 s each on 16 vCPUs (AMD EPYC).", "ωB97X-D3(BJ) saddle search and vibrations, and single points in four functionals, in PySCF (13 atoms): 2,834 s on 8 vCPUs (AMD EPYC).", "CCSD(T) in a triple-zeta basis, and MP2 in that and a quadruple-zeta one, in PySCF (13 atoms): 3,366 s on 16 vCPUs (AMD EPYC).", "CCSD(T) in a triple-zeta basis, and MP2 in that and a quadruple-zeta one, in PySCF, 2 runs (5 to 8 atoms): 248 to 603 s each on 8 vCPUs (AMD EPYC).", "CCSD(T) in a triple-zeta basis, and MP2 in that and a quadruple-zeta one, in PySCF, 2 runs (5 to 8 atoms): 24 to 59 s each on 4 vCPUs (AMD EPYC)."]}